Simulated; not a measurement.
{"formula": "Nb3Si(PO4)6", "space_group": "R3", "property": "Bader charges", "method": {"name": "r²SCAN, with Bader's analysis of the density", "program": "our DFT code", "known_error": "In our tests on over 100 crystals, our DFT code's and VASP's mean charges of an element differed by 0.01 e in the median, and by about 0.3 e at most, in perchlorates, where our DFT code's match a calculation with all the electrons."}, "notes": ["Sites are numbered by element in the order of the structure's list, and are given only where an element's atoms differ by 0.05 e or more.", "A Bader charge is not an oxidation state: in a salt it's usually smaller, and in an alloy it also counts how the atoms share the space.", "Our own script averages the atoms' charges, and gives any maximum of the density on a bond between two like atoms of a non-metal or metalloid to those atoms.", "The remaining notes are on the crystal's structure and ground state.", "r²SCAN can choose the wrong magnetic order, or give one to a crystal that really has none."], "caution": "The crystal's structure or ground state is in some doubt; see the notes after the results.", "structure": {"cell": {"a": 8.557, "c": 21.69}, "sites": [["Nb", "3a", 0, 0, 0], ["Nb", "3a", 0, 0, 0.2176], ["Nb", "3a", 0, 0, 0.498], ["Si", "3a", 0, 0, 0.7158], ["P", "9b", 0.0527, 0.3614, 0.7754], ["P", "9b", 0.0632, 0.6719, 0.2794], ["O", "9b", 0.0081, 0.1917, 0.0528], ["O", "9b", 0.036, 0.8389, 0.5542], ["O", "9b", 0.0172, 0.1726, 0.7645], ["O", "9b", 0.061, 0.8472, 0.2718], ["O", "9b", 0.153, 0.4629, 0.1175], ["O", "9b", 0.1505, 0.684, 0.6185], ["O", "9b", 0.1692, 0.4439, 0.8325], ["O", "9b", 0.1711, 0.6834, 0.3363]], "relaxed_in": "r²SCAN", "starting_structure": "a guess, made by putting other elements into another crystal's structure, and relaxing or resizing it with learned potentials"}, "values": {"mean_charges_e": {"Nb": 2.92, "Si": 3.41, "P": 3.93, "O": -1.49}, "charges_of_unlike_sites_e": {"Nb1": 3.0, "Nb2": 2.73, "Nb3": 3.02, "O1": -1.45, "O2": -1.45, "O3": -1.6, "O4": -1.46, "O5": -1.42, "O6": -1.42, "O7": -1.48, "O8": -1.62}, "mean_basin_volumes_Å3": {"Nb": 9.3, "Si": 2.5, "P": 2.7, "O": 16.1}}, "ground_state": {"method": "r²SCAN", "program": "our DFT code", "energy_above_hull_meV_per_atom": 3, "magnetic_order": "ferromagnetic", "kind_of_order_is_decided_in_this_method": false}, "notes_on_the_results": {"notes": ["The basins leave out 6% of the cell, where the density is under 0.001 electrons per bohr³.", "The remaining notes are on the crystal's structure and ground state.", "The magnetic order is undecided, since the lowest states are too close to rank with confidence. The spins lie 8.6 Å or more apart and hardly couple, so they would be paramagnetic at all but the lowest temperatures.", "Without a U, the gap in r²SCAN of a compound with moments on an open d shell can be several times too narrow."]}, "run_times": {"this_property": ["Our DFT code, r²SCAN single point with Bader charges (34 atoms, 98 k-points, spin-polarised): 65 s on 16 vCPUs (AMD EPYC)."]}}